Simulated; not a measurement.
{"formula": "AcCuZnP2", "space_group": "P3m1", "property": "Bader charges", "method": {"name": "r²SCAN, with Bader's analysis of the density", "program": "our DFT code", "known_error": "In our tests on over 100 crystals, our DFT code's and VASP's mean charges of an element differed by 0.01 e in the median, and by about 0.3 e at most, in perchlorates, where our DFT code's match a calculation with all the electrons."}, "notes": ["A Bader charge is not an oxidation state: in a salt it's usually smaller, and in an alloy it also counts how the atoms share the space.", "Our own script averages the atoms' charges, and gives any maximum of the density on a bond between two like atoms of a non-metal or metalloid to those atoms.", "The values leave out spin–orbit coupling."], "caution": "The crystal's structure or ground state is in some doubt; see the notes after the results.", "values": {"mean_charges_e": {"Ac": 1.79, "Cu": 0.22, "Zn": 0.63, "P": -1.32}, "mean_basin_volumes_Å3": {"Ac": 24.1, "Cu": 14.8, "Zn": 14.2, "P": 24.8}}, "structure": {"cell": {"a": 4.126, "c": 6.971}, "sites": [["Ac", "1a", 0, 0, 0], ["Cu", "1b", "1/3", "2/3", 0.3511], ["Zn", "1c", "2/3", "1/3", 0.6054], ["P", "1b", "1/3", "2/3", 0.708], ["P", "1c", "2/3", "1/3", 0.2634]], "relaxed_in": "r²SCAN", "starting_structure": "a guess, made by putting other elements into another crystal's structure, and relaxing or resizing it with learned potentials"}, "ground_state": {"method": "r²SCAN", "program": "our DFT code", "energy_above_hull_meV_per_atom": 15, "magnetic_order": "none"}, "notes_on_the_results": {"notes": ["The remaining notes are on the crystal's structure and ground state.", "In r²SCAN, a gap as narrow as this crystal's is often half the real one, or less."]}, "run_times": {"this_property": ["Our DFT code, r²SCAN single point with Bader charges (5 atoms, 450 k-points): 51 s on 4 vCPUs (Intel Xeon)."]}}